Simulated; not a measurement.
{"series": "Selective deposition: WOCl₄ [tetrachlorooxotungsten] on a layer of aniline on each surface", "what_changes": "the surface", "about": "These values are gathered from the members' own records, and the series may have further members that aren't given here. A pair of members is compared in the methods that have both. The methods disagree on it if two put it in opposite orders, each by more than any stated margin, and it's otherwise too close to tell if one is within that margin. Signs are counted likewise. A percentage is null where the mean size is within the margin. Agreement between methods doesn't show that they're right.", "quantities": [{"quantity": "the whole precursor's adsorption energy on the full layer, in eV", "methods_and_checks": ["Plane-wave PAW DFT on slabs in the DFT code. Learned potentials proposed the structures, r²SCAN+rVV10 converged them, and any other method is a single point on those. Energies have no zero-point terms. Each member has the fastest of its searched reactions, by transition-state theory at 250 °C and 10 Pa, so the sort can change along the series. A product can fall back until its by-product leaves, or until a further step uses it up, which is assumed to take a second. An H atom that splits off an arriving molecule on a metal is assumed not to return. The layer is one packing in a small periodic cell, on an ideal slab, and a missing molecule repeats in every cell. A real layer has a range of gaps, and boundaries and dirt, and can spread aside to make room. A co-reactant can also change it, as by hydrolysing a silane's remaining ligands. So these numbers don't say whether a real film grows. No barrier in a layer has been checked against a measurement. Forty cases on layers were searched again, from another seed and with twice the effort. In r²SCAN+rVV10, 76 bound states moved by 0.06 eV on average (5% of the binding), and three were lower by 0.2 to 0.9 eV. 126 reactions' tops moved by 0.15 eV (13% of their mean distance from the gas's level): 12 were lower by 0.2 to 1.3 eV, and 14 higher by 0.2 to 1.0. So the fastest rate at 250 °C moved over a hundredfold on 17 of 75 faces. Both searches share their potentials and their rules for sites, and can miss the same path. These are calculated steps on ideal slabs, and no forecast of whether or where a film grows, even where the methods agree. A rule that we built on such steps called 22 of 50 published cases of selective deposition rightly (44%), where always saying “no selectivity” gets 25."], "members": [{"member": "amorphous Al₂O₃ with 7.2 OH per nm²", "r²SCAN+rVV10": -0.52, "rev-vdW-DF2": -0.47, "optB88-vdW": -0.68, "HSE06-D3(BJ)": -0.55}, {"member": "bare TiN(100)", "note": "It's held by a transfer of charge, with no bond, and so this depends on its coverage.", "r²SCAN+rVV10": -0.97, "rev-vdW-DF2": -0.79, "optB88-vdW": -1.01}, {"member": "bare W(110)", "note": "It's held by a transfer of charge, with no bond, and so this depends on its coverage.", "r²SCAN+rVV10": -2.01, "rev-vdW-DF2": -1.64, "optB88-vdW": -1.89}], "agreement": {"margin": 0.1, "all methods": {"on_each_member's_sign": {"agree": 3, "disagree": 0}, "on_each_pair's_order": {"agree": 3, "disagree": 0}}, "rev-vdW-DF2 against r²SCAN+rVV10": {"on_each_member's_sign": {"agree": 3, "disagree": 0}, "on_each_pair's_order": {"agree": 3, "disagree": 0}, "mean_difference": 0.2, "mean_absolute_difference_as_percent_of_the_mean_size": 17.1, "mean_absolute_difference_in_changes_between_members_as_percent_of_their_mean_size": 21.5}, "optB88-vdW against r²SCAN+rVV10": {"on_each_member's_sign": {"agree": 3, "disagree": 0}, "on_each_pair's_order": {"agree": 3, "disagree": 0}, "mean_difference": -0.0267, "mean_absolute_difference_as_percent_of_the_mean_size": 9.1, "mean_absolute_difference_in_changes_between_members_as_percent_of_their_mean_size": 18.8}}}, {"quantity": "the energy of the fastest reaction's top on the full layer, from the reactants, in eV"}, {"quantity": "the whole precursor's adsorption energy on the layer with one molecule missing, in eV", "methods_and_checks": ["Plane-wave PAW DFT on slabs in the DFT code. Learned potentials proposed the structures, r²SCAN+rVV10 converged them, and any other method is a single point on those. Energies have no zero-point terms. Each member has the fastest of its searched reactions, by transition-state theory at 250 °C and 10 Pa, so the sort can change along the series. A product can fall back until its by-product leaves, or until a further step uses it up, which is assumed to take a second. An H atom that splits off an arriving molecule on a metal is assumed not to return. The layer is one packing in a small periodic cell, on an ideal slab, and a missing molecule repeats in every cell. A real layer has a range of gaps, and boundaries and dirt, and can spread aside to make room. A co-reactant can also change it, as by hydrolysing a silane's remaining ligands. So these numbers don't say whether a real film grows. No barrier in a layer has been checked against a measurement. Forty cases on layers were searched again, from another seed and with twice the effort. In r²SCAN+rVV10, 76 bound states moved by 0.06 eV on average (5% of the binding), and three were lower by 0.2 to 0.9 eV. 126 reactions' tops moved by 0.15 eV (13% of their mean distance from the gas's level): 12 were lower by 0.2 to 1.3 eV, and 14 higher by 0.2 to 1.0. So the fastest rate at 250 °C moved over a hundredfold on 17 of 75 faces. Both searches share their potentials and their rules for sites, and can miss the same path. These are calculated steps on ideal slabs, and no forecast of whether or where a film grows, even where the methods agree. A rule that we built on such steps called 22 of 50 published cases of selective deposition rightly (44%), where always saying “no selectivity” gets 25."], "members": [{"member": "amorphous Al₂O₃ with 7.2 OH per nm²", "r²SCAN+rVV10": -0.75, "rev-vdW-DF2": -0.59, "optB88-vdW": -0.91, "HSE06-D3(BJ)": -0.75}, {"member": "bare TiN(100)", "r²SCAN+rVV10": -3.56, "rev-vdW-DF2": -3.03, "optB88-vdW": -3.31}, {"member": "bare W(110)", "r²SCAN+rVV10": -5.06, "rev-vdW-DF2": -4.47, "optB88-vdW": -4.48}], "agreement": {"margin": 0.1, "all methods": {"on_each_member's_sign": {"agree": 3, "disagree": 0}, "on_each_pair's_order": {"agree": 3, "disagree": 0}}, "rev-vdW-DF2 against r²SCAN+rVV10": {"on_each_member's_sign": {"agree": 3, "disagree": 0}, "on_each_pair's_order": {"agree": 3, "disagree": 0}, "mean_difference": 0.427, "mean_absolute_difference_as_percent_of_the_mean_size": 13.7, "mean_absolute_difference_in_changes_between_members_as_percent_of_their_mean_size": 10.0}, "optB88-vdW against r²SCAN+rVV10": {"on_each_member's_sign": {"agree": 3, "disagree": 0}, "on_each_pair's_order": {"agree": 3, "disagree": 0}, "mean_difference": 0.223, "mean_absolute_difference_as_percent_of_the_mean_size": 10.6, "mean_absolute_difference_in_changes_between_members_as_percent_of_their_mean_size": 17.2}}}]}